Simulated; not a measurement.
{"formula": "BaAu2Te2", "space_group": "Pnma", "property": "orbital make-up of the electronic states", "method": {"name": "r²SCAN+rVV10, with Löwdin's projections of the states", "program": "our DFT code", "known_error": "In our tests on 61 crystals, our DFT code and VASP agreed within 0.05 eV on a centre and 1 point on a share nine times in ten, but another choice of orbitals often changes a share by 10 to 60% of itself, and typically moves a centre by 0.1 eV, or by 0.3 for an early metal's d and 0.7 for a metal's p."}, "notes": ["Our DFT code projects the states on free atoms' orbitals, made orthogonal by Löwdin's method, and our own script averages over energy, so counts and shares are approximate.", "A shell's centre is the mean energy of the middle 80% of its filled states, over all its element's atoms, and its marks are the means around their 10% and 90% points. Its count includes its share of the bonds, so a formally empty shell has one too.", "Energies are from the valence-band top, and states are counted down to −12 eV, or −17 for Ba 5p, Te 5s and Te 5p. A shell may have gaps between its marks, so its centre is a mean and needn't be a level. Weight in a distant band can pull a mark far out, and the centre too.", "The shares of the highest filled and the lowest empty state are means over any states that are degenerate with them. Those within 0.3 eV can differ, since a flatter band nearby can outweigh that state.", "The rest of the states lies in shells that aren't named, such as most elements' outer s, or in no orbital, as between the atoms. At the lowest empty state it is so large that the named shells are a poor description. Most metals' empty p shells aren't projected on, so their neighbours' counts and shares take in part of that weight.", "The empty d shell of Ba is projected on for the shares, and not for the counts.", "The d shell of Ba is wide enough to take in part of the neighbours' states, so its weight in the filled states can be too high.", "These states are calculated without spin–orbit coupling, which would split Au 5d, Ba 5p and Te 5p.", "The remaining notes are on the crystal's structure and ground state.", "Without spin–orbit coupling, a narrow gap in r²SCAN+rVV10 of a compound of Sb, Te, Hg or Tl can be too wide as well as too narrow.", "With spin–orbit coupling a gap in r²SCAN+rVV10 is usually too narrow, so it needn't be nearer the real one than the gap without."], "caution": "The crystal's structure or ground state is in some doubt; see the notes after the results.", "structure": {"cell": {"a": 10.638, "b": 4.634, "c": 11.696}, "sites": [["Ba", "4c", 0.2307, 0.25, 0.1831], ["Au", "4c", 0.4025, 0.25, 0.8722], ["Au", "4c", 0.4201, 0.25, 0.4817], ["Te", "4c", 0.0493, 0.25, 0.8152], ["Te", "4c", 0.1647, 0.25, 0.4793]], "relaxed_in": "r²SCAN+rVV10", "starting_structure": "a guess, made by putting other elements into another crystal's structure, and relaxing or resizing it with learned potentials"}, "values": {"filled_shells": {"Ba 5p": {"electrons_per_atom": 6.0, "centre_eV": -13.9, "lower_mark_eV": -14.1, "upper_mark_eV": -13.3}, "Au 5d": {"electrons_per_atom": 9.8, "centre_eV": -4.35, "lower_mark_eV": -5.6, "upper_mark_eV": -2.5}, "Te 5s": {"electrons_per_atom": 1.9, "centre_eV": -11.71, "lower_mark_eV": -12.5, "upper_mark_eV": -7.6}, "Te 5p": {"electrons_per_atom": 4.8, "centre_eV": -3.16, "lower_mark_eV": -5.9, "upper_mark_eV": -0.8}}, "shares_within_0.3_eV_of_the_valence_band_top_percent": {"Te 5p": 67, "Au 5d": 22, "Ba 5d": 7, "the rest": 3}, "shares_within_0.3_eV_of_the_conduction_band_bottom_percent": {"Te 5p": 23, "Ba 5d": 21, "Te 5s": 12, "Au 5d": 5, "the rest": 38}, "shares_of_the_highest_filled_state_percent": {"Te 5p": 72, "Au 5d": 20, "Ba 5d": 7, "the rest": 1}, "shares_of_the_lowest_empty_state_percent": {"Te 5s": 27, "Te 5p": 21, "Au 5d": 8, "Ba 5d": 2, "the rest": 42}}, "ground_state": {"method": "r²SCAN+rVV10", "program": "our DFT code", "energy_above_hull_meV_per_atom": 52, "magnetic_order": "none"}, "notes_on_the_results": {"notes": ["The highest energy at which Ba 5p holds most of the states is −13.73 eV, and the next band begins 1.10 eV above that.", "The remaining notes are on the crystal's structure and ground state.", "The ground state's band edges weren't searched for again with spin–orbit coupling, so its gap with that may be too wide."]}, "run_times": {"this_property": ["Our DFT code, r²SCAN+rVV10 single point with density of states, 2 runs (20 atoms, 63 k-points, 360-point k-mesh for the density of states): 1.7 to 2.1 min each on 16 vCPUs (Intel Xeon).", "Of these, the runs added for the analysis of the shells (methods run: r²SCAN+rVV10) used 34 vCPU-minutes.", "Of these, the runs added for the analysis of the band edges (methods run: r²SCAN+rVV10) used 27 vCPU-minutes.", "A calculation may also rest on runs that weren't added for it."]}}